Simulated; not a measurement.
{"formula": "In2SiF6", "space_group": "Fmmm", "property": "Bader charges", "method": {"name": "r²SCAN+rVV10, with Bader's analysis of the density", "program": "our DFT code", "known_error": "In our tests on over 100 crystals, our DFT code's and VASP's mean charges of an element differed by 0.01 e in the median, and by about 0.3 e at most, in perchlorates, where our DFT code's match a calculation with all the electrons."}, "notes": ["A Bader charge is not an oxidation state: in a salt it's usually smaller, and in an alloy it also counts how the atoms share the space.", "Our own script averages the atoms' charges, and gives any maximum of the density on a bond between two like atoms of a non-metal or metalloid to those atoms.", "The remaining notes are on the crystal's structure and ground state.", "The gap of a halide in r²SCAN+rVV10 is typically 25 to 35% too narrow, by our tests."], "values": {"mean_charges_e": {"In": 0.92, "Si": 3.41, "F": -0.88}, "mean_basin_volumes_Å3": {"In": 29.9, "Si": 2.3, "F": 13.3}}, "structure": {"cell": {"a": 6.041, "b": 7.084, "c": 13.273}, "sites": [["In", "8i", 0, 0, 0.3417], ["Si", "4a", 0, 0, 0], ["F", "8g", 0.2837, 0, 0], ["F", "16m", 0, 0.1666, 0.0906]], "relaxed_in": "r²SCAN+rVV10", "starting_structure": "a guess, made by putting other elements into another crystal's structure, and relaxing or resizing it with learned potentials"}, "ground_state": {"method": "r²SCAN+rVV10", "program": "our DFT code", "energy_above_hull_meV_per_atom": 0, "magnetic_order": "none"}, "notes_on_the_results": {"notes": ["The remaining notes are on the crystal's structure and ground state.", "The crystal's relaxation began in space group C2/m with 9 atoms in the primitive cell, and ended within 0.03 Å of the higher symmetry of space group Fmmm."]}, "run_times": {"this_property": ["Our DFT code, r²SCAN+rVV10 single point with Bader charges (9 atoms, 300 k-points): 19 s on 4 vCPUs (AMD EPYC)."]}}